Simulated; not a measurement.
{"formula": "Na2Sn2S3", "space_group": "Cm", "property": "effective masses", "method": {"name": "r²SCAN+rVV10 without spin–orbit coupling or phonons, as the bare bands' conductivity masses, averaged over each edge's carriers at 300 K", "program": "The DFT code and BoltzTraP2 26.3.1", "known_error": "In our tests against HSE06 with spin–orbit coupling, r²SCAN's mean masses were 8% off for the electrons of 12 semiconductors and 13% off for the holes of nine, which were mostly too light."}, "notes": ["The layers lie in the ab plane.", "A carrier's mass is the harmonic mean over directions.", "The distance to the next band is the least at one k-point, among the states within 0.1 eV of the edge.", "Spin–orbit coupling on its heavy atoms can change the masses markedly.", "Coordinates of k are in the reciprocal axes of the conventional cell.", "The remaining notes are on the crystal's structure and ground state.", "The gap in r²SCAN+rVV10 is typically 20 to 30% too narrow, by our tests."], "caution": "The crystal's structure or ground state is in some doubt; see the notes after the results.", "values": {"electron_mass_mₑ": 0.9, "electron_masses_by_direction_mₑ": {"along b": 0.78, "along [10−1]": 0.88, "at 16° from [101]": 1.1}, "electron_mass_within_layers_mₑ": 0.87, "electron_density_of_states_mass_mₑ": 1.9, "effective_density_of_conduction_states_at_300_K_per_cm3": 6.5e+19, "conduction_bottom_at": "near k = (0.15, 0.98, 0.24)", "distance_to_the_next_conduction_band_eV": 0.41, "hole_mass_mₑ": 0.93, "hole_masses_by_direction_mₑ": {"along a": 0.48, "along b": 1.1, "normal to the ab plane": 3.7}, "hole_mass_within_layers_mₑ": 0.68, "hole_density_of_states_mass_mₑ": 1.5, "effective_density_of_valence_states_at_300_K_per_cm3": 4.4e+19, "valence_top_at": "zone-boundary point k = (0, 1, 0.5)", "distance_to_the_next_valence_band_eV": 1.08}, "structure": {"cell": {"a": 6.882, "b": 11.765, "c": 8.971, "beta": 102.83}, "sites": [["Na", "2a", 0, 0, 0], ["Na", "2a", 0.2448, 0, 0.6477], ["Na", "4b", 0.0277, 0.3385, 0.0011], ["Sn", "4b", 0.2326, 0.3365, 0.6263], ["Sn", "4b", 0.2948, 0.1605, 0.3462], ["S", "2a", 0.3732, 0, 0.1761], ["S", "2a", 0.642, 0, 0.7958], ["S", "4b", 0.1002, 0.1825, 0.7804], ["S", "4b", 0.4273, 0.3176, 0.2057]], "relaxed_in": "r²SCAN+rVV10", "starting_structure": "a guess, made by putting other elements into another crystal's structure, and relaxing or resizing it with learned potentials"}, "ground_state": {"method": "r²SCAN+rVV10", "program": "dft", "energy_above_hull_meV_per_atom": 10, "magnetic_order": "none"}, "notes_on_the_results": {"notes": ["The remaining notes are on the crystal's structure and ground state.", "The crystal's relaxation began in space group P1 with 14 atoms in the primitive cell, and ended within 0.03 Å of the higher symmetry of space group Cm.", "Learned potentials relaxed some other structures of this formula and put them higher, and DFT didn't calculate them, so one may still be lower."]}, "run_times": {"this_property": ["r²SCAN+rVV10 single point with band energies, 6 runs (14 atoms, 48 k-points): from 5 s (bands at 1 k-point) to 62 s (bands at 320 k-points) on 16 vCPUs, summing to 3.5 min.", "BoltzTraP2, band interpolation and Boltzmann transport (14 atoms, 3 bands, 586 irreducible k-points): 5 s on 4 vCPUs (AMD EPYC).", "Together these used 57 vCPU-minutes."]}}